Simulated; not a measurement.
{"material": "Fm-3m Fe₃Al(111) on R3m MoS₂(0001)", "family": "metals on semiconductors and insulators", "design": {"substrate": "MoS2 R3m", "film": "Fe3Al", "fit": 1}, "method": "One abrupt interface between two stoichiometric slabs in vacuum, at 0 K, with the film strained to the substrate. Indices are on the axes of each space group's standard setting. Each crystal was relaxed beforehand in r²SCAN+rVV10 in VASP. The learned potential PET-MAD ranked its faces and endings, and with D3 chose the arrangement, and but for magnetic metals and some other magnets set the film's thinning and inner displacements and each slab's far face, which DFT holds as they are. r²SCAN+rVV10 in our DFT code (PAW, 480 eV, dipole correction) relaxed up to 6 Å on each side of the interface, and the same atoms of each slab alone, for up to three pairs of endings. The values are those of the pair with the highest work of separation less the cost of its two cuts, which is the potential's less what the bare slabs gain in DFT. Band edges are those of the unstrained bulk crystals in HSE06, plus any spin–orbit shift from r²SCAN in VASP, lined up by the atoms' potentials in each slab's middle, and followed to the interface along any field there.", "check_against_measurements": {"summary": "The barriers were compared with published measurements on 249 pairs, whatever face was measured and with a pair's two barriers related by its measured gap, and were 0.45 eV off for electrons and 0.53 for holes (root mean square), with the largest misses on wide gaps. Their differences between two substrates under one metal beat predicting none, though for electrons only narrowly without the gaps of over 5 eV, but those between two metals on one substrate didn't: they were 0.44 eV off against 0.38, though 70% of those measured at 0.2 eV or more had the right sign. The works were compared with those of 62 pairs, mostly from liquid drops on ceramics or glass and then raised by 28% (the median by which the solid metals' calculated surface energies exceed their liquids' measured surface tensions), and were 0.76 J/m² too high on average, most of all on nitrides, SiC and diamond, and their differences were worse than predicting none (1.04 against 0.54 J/m²). The dipole is unchecked. Where two metals' barriers were calculated to differ by 0.65 eV or more, the measured difference was typically a third of that, so a ranking of metals is the calculation's, and may not hold in real contacts. The 25 electron barriers that were calculated at 0.6 eV or less, with 1.5 eV or more for holes, were 0.5 eV too low on average. About a fifth of the library was added after this comparison: most of its magnets, ordered alloys and semimetals, every crystal of over 24 atoms, and those with Pr, Nd or a noble gas. Eleven electron barriers with those metals, seven of them Cr's, were then 0.77 eV off, or 0.43 without Cr on BN, which was 2.2 eV too low. Three more were stopped unfinished.", "properties": {"electron barrier": {"bar": "missed, with an error in a change of substrate of 0.63 eV, against a bar of 0.40 and 1.31 for predicting no change", "least_change_taken_as_resolved": "0.65 eV"}, "hole barrier": {"bar": "missed, with an error in a change of substrate of 0.80 eV, against a bar of 0.40 and 1.71 for predicting no change", "least_change_taken_as_resolved": "0.8 eV"}}, "failed": {"a barrier's change between two metals on one substrate": "an error of 0.44 eV, against a bar of 0.40 and 0.38 for predicting no change", "work of separation": "an error in a change of 1.04 J/m², against a bar of 0.45 and 0.54 for predicting no change"}}, "known_limit": "Against measurements of liquid metals on crystals with a gap, this method's works of separation did worse than predicting no change. They are those of ideal, clean faces, and can be many times the measured ones, above all on diamond, SiC and nitrides. Our DFT code often warns that a k-mesh, which is shifted off Γ, lacks the crystal's symmetry. For 107 bulk crystals with that warning, the HSE06 gaps were within 0.1 eV of VASP's. Its effect on the slabs is untested.", "warnings": ["r²SCAN often makes a magnetic metal's moments too large, as it may Fe₃Al's.", "Nothing tests how far the two crystals would react in time, or whether this interface could be grown. Other faces, endings or oxygen contents can give very different values."], "substrate": {"formula": "MoS2", "space_group": "R3m", "lattice_lengths_A": [3.178, 3.178, 18.608], "face": "(0001)", "cells_in_the_ending": 1, "outer_planes_before_relaxing": "S, Mo at 1.6 Å", "on_the_relaxed_bare_face": "each element's outermost atom lies at a depth of 0.0 Å for S and 1.6 Å for Mo", "hse06_gap_eV": 1.41, "r2scan_rvv10_gap_without_spin_orbit_coupling_eV": 1.02, "spin_orbit_coupling_included": true, "bare_ionisation_energy_eV": 5.74, "bare_electron_affinity_eV": 4.33}, "film": {"formula": "Fe3Al", "space_group": "Fm-3m", "lattice_lengths_A": [5.755, 5.755, 5.755], "face": "(111)", "cells_in_the_ending": 1, "outer_planes_before_relaxing": "Fe, Fe at 0.8 Å, Al at 1.7 Å, Fe at 2.5 Å", "on_the_relaxed_bare_face": "each element's outermost atom lies at a depth of 0.0 Å for Fe and 1.3 Å for Al", "note": "The lattice lengths are the unstrained crystal's, and the bare levels the strained film's.", "bare_work_function_eV": 3.88}, "fit": "4 cells of Fe₃Al(111) on 7 of MoS₂(0001), with [01-1] along [41-50], in 61.2 Å² and 148 atoms; the film is strained by +3.3% and +3.3% in the plane and −3.6% along its normal", "values": {"electron_barrier_eV": 0.58, "hole_barrier_eV": 0.83, "work_of_separation_J_per_m2": 1.4, "shortest_distance_across_A": 2.21, "interface_dipole_eV": -1.02}, "standard_errors": {}, "definitions": {"electron_barrier_eV": "The substrate's conduction edge less the Fermi level.", "hole_barrier_eV": "The Fermi level less the substrate's valence edge.", "work_of_separation_J_per_m2": "The energy to part the interface into two relaxed slabs, with the film still strained.", "shortest_distance_across_A": "The shortest distance between an atom of the substrate and one of the film.", "interface_dipole_eV": "How far joining raises the film's levels against the substrate's, from where a common vacuum level puts them."}, "search": ["the learned potential PET-MAD, with D3's dispersion, relaxed 48 placings of 3 pairs of endings, and has a work of separation of 1.94 J/m² for this one", "MoS₂ ends, before relaxing and in one cell of its face, in S, Mo at 1.6 Å", "Fe₃Al ends, before relaxing and in one cell of its face, in Fe, Fe at 0.8 Å, Al at 1.7 Å, Fe at 2.5 Å", "the potential has no spin, and was given Cr in place of Fe", "in the search, magnetic Fe₃Al kept its bulk's structure throughout"], "other_endings": ["in the same DFT with Fe₃Al ending in Fe, Fe at 0.8 Å, Fe at 1.7 Å, Al at 2.5 Å, which ranks 0.05 J/m² behind: electron barrier 0.66 eV, hole barrier 0.75 eV, dipole −1.16 eV and work of separation 1.18 J/m², with a bare work function of 3.83 eV for Fe₃Al and Fe–S nearest across (its joined cell's furthest atom, of Fe, moved 0.71 Å)", "in the same DFT with Fe₃Al ending in Al, Fe at 0.8 Å, Fe at 1.7 Å, Fe at 2.5 Å, which ranks 0.67 J/m² behind: electron barrier 0.55 eV, hole barrier 0.86 eV, dipole −0.43 eV and work of separation 0.77 J/m², with a bare work function of 4.45 eV for Fe₃Al and Al–S nearest across (its joined cell's furthest atom, of Al, moved 0.61 Å)"], "bonding": "shortest distance across 2.21 Å (Fe–S, the film's atom first); contacts within 1.17 times their covalent radii and 0.7 Å of both atoms' shortest: Fe–S 14.7 per nm² at 2.21–2.44 Å, Fe–Mo 1.6 per nm² at 3.10 Å", "magnetism": ["bulk Fe₃Al is ferromagnetic, with 2.6 µB on Fe and 7.3 µB for each formula unit, which came lowest from 10 collinear starts in VASP's r²SCAN before it was relaxed, by 131 meV for each magnetic atom; longer and non-collinear orders weren't tried, and the real crystal's may differ", "in our DFT code's spheres, which differ from VASP's, its magnetic atoms nearest the interface have 2.6 to 2.7 µB on Fe, against 2.6 to 2.9 µB on Fe at the bare face; inside the slab they have 2.6 to 2.7 µB on Fe", "with spins started as in the bulk, the joined cell has 123.0 µB, and its parts 125.2"], "moments_of_the_structures_atoms_bohr_magnetons": [0.0, 0.0, 0.0, 0.0, 0.0, 0.0, 0.0, -0.0, 0.0, 0.0, -0.03, 0.02, 0.0, 0.0, -0.0, 0.0, 0.0, 0.0, 0.0, -0.0, 0.0, -0.0, -0.03, 0.0, 0.0, 0.0, 0.0, 0.0, 0.0, 0.0, 0.0, 0.0, 0.0, 0.0, -0.03, 0.01, 0.0, 0.0, 0.0, 0.0, 0.0, 0.0, 0.0, -0.0, 0.0, 0.0, -0.03, 0.02, 0.0, 0.0, 0.0, 0.0, 0.0, 0.0, -0.0, 0.0, 0.0, 0.0, -0.03, 0.01, 0.0, 0.0, 0.0, 0.0, 0.0, 0.0, 0.0, 0.0, 0.0, 0.0, -0.03, 0.01, 0.0, 0.0, 0.0, 0.0, 0.0, 0.0, 0.0, -0.0, 0.0, 0.0, -0.03, 0.02, 2.96, -0.11, 2.73, 2.71, 2.6, -0.09, 2.62, 2.67, 2.67, -0.1, 2.75, 2.72, 2.61, -0.11, 2.66, 2.61, 2.97, -0.11, 2.72, 2.71, 2.6, -0.09, 2.68, 2.68, 2.67, -0.11, 2.66, 2.71, 2.65, -0.11, 2.66, 2.71, 2.96, -0.11, 2.72, 2.71, 2.6, -0.09, 2.62, 2.68, 2.65, -0.1, 2.66, 2.67, 2.61, -0.11, 2.74, 2.6, 2.96, -0.11, 2.73, 2.71, 2.6, -0.09, 2.62, 2.68, 2.68, -0.1, 2.66, 2.71, 2.61, -0.11, 2.65, 2.61], "structure": {"cell_A": [[-1.589, 8.256, 0.0], [-6.355, -5.504, 0.0], [0.0, 0.0, 50.4]], "symbols": "S Mo S S Mo S S Mo S S Mo S S Mo S S Mo S S Mo S S Mo S S Mo S S Mo S S Mo S S Mo S S Mo S S Mo S S Mo S S Mo S S Mo S S Mo S S Mo S S Mo S S Mo S S Mo S S Mo S S Mo S S Mo S S Mo S S Mo S S Mo S Fe Al Fe Fe Fe Al Fe Fe Fe Al Fe Fe Fe Al Fe Fe Fe Al Fe Fe Fe Al Fe Fe Fe Al Fe Fe Fe Al Fe Fe Fe Al Fe Fe Fe Al Fe Fe Fe Al Fe Fe Fe Al Fe Fe Fe Al Fe Fe Fe Al Fe Fe Fe Al Fe Fe Fe Al Fe Fe", "substrate_atoms": 84, "positions_from_the_learned_potential_A": [[-3.18, -1.83, 7.52], [-3.18, 0.01, 9.07], [-3.18, -1.82, 10.63], [-4.77, -2.75, 13.66], [-4.77, -0.92, 15.22], [-4.77, -2.75, 16.77], [-4.77, -0.92, 19.87], [-3.18, -1.83, 21.42], [-4.77, -0.92, 22.98], [-3.1, -1.86, 25.99], [-3.16, -0.05, 27.5], [-3.22, -1.72, 29.39], [-4.77, 0.93, 7.52], [-4.77, 2.76, 9.07], [-4.77, 0.93, 10.63], [-6.36, 0.0, 13.66], [-6.36, 1.83, 15.22], [-6.36, 0.0, 16.77], [-6.36, 1.83, 19.87], [-4.77, 0.92, 21.42], [-6.36, 1.83, 22.98], [-4.76, 0.91, 25.97], [-4.73, 2.78, 27.5], [-4.76, 0.91, 29.07], [-1.59, 0.93, 7.52], [-1.59, 2.76, 9.07], [-1.59, 0.93, 10.63], [-3.18, 0.0, 13.66], [-3.18, 1.83, 15.22], [-3.18, 0.0, 16.77], [-3.18, 1.83, 19.87], [-1.59, 0.92, 21.42], [-3.18, 1.83, 22.98], [-1.57, 0.9, 25.96], [-1.67, 2.77, 27.5], [-1.52, 0.87, 28.95], [-3.18, 3.68, 7.52], [-3.18, 5.51, 9.07], [-3.18, 3.68, 10.63], [-4.77, 2.75, 13.66], [-4.77, 4.59, 15.22], [-4.77, 2.75, 16.77], [-4.77, 4.59, 19.87], [-3.18, 3.67, 21.42], [-4.77, 4.59, 22.98], [-3.2, 3.73, 25.99], [-3.17, 5.5, 27.61], [-3.24, 3.56, 29.38], [-6.36, 3.68, 7.52], [-4.77, -2.74, 9.07], [-6.36, 3.68, 10.63], [-0.0, 0.0, 13.66], [-6.36, -3.67, 15.22], [-7.94, 2.75, 16.77], [-6.36, -3.67, 19.87], [-6.36, 3.67, 21.42], [-6.36, -3.67, 22.98], [-6.35, 3.68, 25.96], [-4.7, -2.7, 27.5], [-6.35, 3.74, 28.95], [-6.36, -1.83, 7.52], [-6.36, 0.01, 9.07], [-6.36, -1.82, 10.63], [-1.59, 2.75, 13.66], [-1.59, 4.59, 15.22], [-1.59, 2.75, 16.77], [-1.59, 4.59, 19.87], [-6.36, -1.83, 21.42], [-1.59, 4.59, 22.98], [-6.36, -1.85, 25.96], [-6.4, 0.0, 27.5], [-6.41, -1.88, 28.96], [-1.59, 6.43, 7.52], [-0.0, 0.01, 9.07], [-1.59, 6.43, 10.63], [-3.18, 5.5, 13.66], [-1.59, -0.92, 15.22], [-3.18, 5.5, 16.77], [-1.59, -0.92, 19.87], [-1.59, 6.42, 21.42], [-1.59, -0.92, 22.98], [-1.63, 6.36, 25.99], [-7.91, 2.65, 27.5], [-1.45, 6.4, 29.39], [-5.54, -1.38, 42.88], [-4.75, 0.91, 42.08], [-7.13, 0.45, 41.28], [-5.54, -1.38, 40.48], [-4.75, 0.91, 39.68], [-7.13, 0.45, 38.88], [-5.54, -1.38, 38.08], [-4.75, 0.91, 37.28], [-7.13, 0.45, 36.48], [-5.54, -1.38, 35.68], [-4.75, 0.91, 34.88], [-7.13, 0.45, 34.07], [-5.54, -1.38, 33.27], [-4.75, 0.91, 32.47], [-7.13, 0.45, 31.67], [-5.54, -1.38, 30.87], [-3.16, 5.5, 42.88], [-0.78, -0.47, 42.08], [-3.16, -0.92, 41.28], [-3.16, 5.5, 40.48], [-0.78, -0.47, 39.68], [-3.16, -0.92, 38.88], [-3.16, 5.5, 38.08], [-0.78, -0.47, 37.28], [-3.16, -0.92, 36.48], [-3.16, 5.5, 35.68], [-0.78, -0.47, 34.88], [-3.16, -0.92, 34.07], [-3.16, 5.5, 33.27], [-0.78, -0.47, 32.47], [-3.16, -0.92, 31.67], [-3.16, 5.5, 30.87], [-6.34, 2.74, 42.88], [-3.95, -3.22, 42.08], [-6.34, -3.68, 41.28], [-6.34, 2.74, 40.48], [-3.95, -3.22, 39.68], [-6.34, -3.68, 38.88], [-6.34, 2.74, 38.08], [-3.95, -3.22, 37.28], [-6.34, -3.68, 36.48], [-6.34, 2.74, 35.68], [-3.95, -3.22, 34.88], [-6.34, -3.68, 34.07], [-6.34, 2.74, 33.27], [-3.95, -3.22, 32.47], [-6.34, -3.68, 31.67], [-6.34, 2.74, 30.87], [-2.37, 1.37, 42.88], [-1.57, 3.66, 42.08], [-3.95, 3.2, 41.28], [-2.37, 1.37, 40.48], [-1.57, 3.66, 39.68], [-3.95, 3.2, 38.88], [-2.37, 1.37, 38.08], [-1.57, 3.66, 37.28], [-3.95, 3.2, 36.48], [-2.37, 1.37, 35.68], [-1.57, 3.66, 34.88], [-3.95, 3.2, 34.07], [-2.37, 1.37, 33.27], [-1.57, 3.66, 32.47], [-3.95, 3.2, 31.67], [-2.37, 1.37, 30.87]], "relaxed_positions_A": [[-3.18, -1.83, 7.52], [-3.18, 0.01, 9.07], [-3.18, -1.82, 10.63], [-4.77, -2.75, 13.66], [-4.77, -0.92, 15.22], [-4.77, -2.75, 16.77], [-4.77, -0.92, 19.87], [-3.18, -1.83, 21.42], [-4.77, -0.92, 22.98], [-3.12, -1.85, 26.08], [-3.18, 0.01, 27.55], [-3.22, -1.72, 29.31], [-4.77, 0.93, 7.52], [-4.77, 2.76, 9.07], [-4.77, 0.93, 10.63], [-6.36, 0.0, 13.66], [-6.36, 1.83, 15.22], [-6.36, 0.0, 16.77], [-6.36, 1.83, 19.87], [-4.77, 0.92, 21.42], [-6.36, 1.83, 22.98], [-4.76, 0.92, 25.97], [-4.76, 2.74, 27.55], [-4.76, 0.92, 29.1], [-1.59, 0.93, 7.52], [-1.59, 2.76, 9.07], [-1.59, 0.93, 10.63], [-3.18, 0.0, 13.66], [-3.18, 1.83, 15.22], [-3.18, 0.0, 16.77], [-3.18, 1.83, 19.87], [-1.59, 0.92, 21.42], [-3.18, 1.83, 22.98], [-1.57, 0.93, 26.02], [-1.6, 2.77, 27.59], [-1.57, 0.91, 29.1], [-3.18, 3.68, 7.52], [-3.18, 5.51, 9.07], [-3.18, 3.68, 10.63], [-4.77, 2.75, 13.66], [-4.77, 4.59, 15.22], [-4.77, 2.75, 16.77], [-4.77, 4.59, 19.87], [-3.18, 3.67, 21.42], [-4.77, 4.59, 22.98], [-3.18, 3.72, 26.08], [-3.17, 5.51, 27.69], [-3.24, 3.57, 29.32], [-6.36, 3.68, 7.52], [-4.77, -2.74, 9.07], [-6.36, 3.68, 10.63], [0.0, 0.0, 13.66], [-6.36, -3.67, 15.22], [-7.94, 2.75, 16.77], [-6.36, -3.67, 19.87], [-6.36, 3.67, 21.42], [-6.36, -3.67, 22.98], [-6.36, 3.68, 26.02], [-4.73, -2.74, 27.59], [-6.35, 3.68, 29.1], [-6.36, -1.83, 7.52], [-6.36, 0.01, 9.07], [-6.36, -1.82, 10.63], [-1.59, 2.75, 13.66], [-1.59, 4.59, 15.22], [-1.59, 2.75, 16.77], [-1.59, 4.59, 19.87], [-6.36, -1.83, 21.42], [-1.59, 4.59, 22.98], [-6.34, -1.84, 26.02], [-6.33, 0.01, 27.55], [-6.35, -1.84, 29.1], [-1.59, 6.43, 7.52], [-0.0, 0.01, 9.07], [-1.59, 6.43, 10.63], [-3.18, 5.5, 13.66], [-1.59, -0.92, 15.22], [-3.18, 5.5, 16.77], [-1.59, -0.92, 19.87], [-1.59, 6.42, 21.42], [-1.59, -0.92, 22.98], [-1.62, 6.39, 26.08], [-7.94, 2.73, 27.58], [-1.45, 6.41, 29.32], [-5.56, -1.42, 43.02], [-4.77, 0.87, 42.22], [-7.15, 0.42, 41.42], [-5.56, -1.42, 40.62], [-4.77, 0.87, 39.82], [-7.15, 0.42, 39.02], [-5.56, -1.42, 38.22], [-4.77, 0.87, 37.42], [-7.15, 0.42, 36.62], [-5.55, -1.41, 35.8], [-4.76, 0.89, 34.93], [-7.16, 0.44, 34.14], [-5.53, -1.35, 33.37], [-4.75, 0.94, 32.4], [-7.18, 0.48, 31.63], [-5.54, -1.37, 31.1], [-3.18, 5.46, 43.02], [-0.79, -0.5, 42.22], [-3.18, -0.96, 41.42], [-3.18, 5.46, 40.62], [-0.79, -0.5, 39.82], [-3.18, -0.96, 39.02], [-3.18, 5.46, 38.22], [-0.79, -0.5, 37.42], [-3.18, -0.96, 36.62], [-3.17, 5.47, 35.71], [-0.79, -0.48, 34.97], [-3.15, -0.94, 34.14], [-3.16, 5.51, 33.19], [-0.8, -0.43, 32.48], [-3.15, -0.95, 31.63], [-3.17, 5.51, 30.79], [-6.36, 2.71, 43.02], [-3.97, -3.25, 42.22], [-6.36, -3.71, 41.42], [-6.36, 2.71, 40.62], [-3.97, -3.25, 39.82], [-6.36, -3.71, 39.02], [-6.36, 2.71, 38.22], [-3.97, -3.25, 37.42], [-6.36, -3.71, 36.62], [-6.35, 2.71, 35.8], [-3.97, -3.24, 34.97], [-6.34, -3.68, 34.19], [-6.34, 2.74, 33.38], [-3.96, -3.22, 32.48], [-6.34, -3.66, 31.77], [-6.35, 2.75, 31.1], [-2.38, 1.33, 43.02], [-1.59, 3.63, 42.22], [-3.97, 3.17, 41.42], [-2.38, 1.33, 40.62], [-1.59, 3.63, 39.82], [-3.97, 3.17, 39.02], [-2.38, 1.33, 38.22], [-1.59, 3.63, 37.42], [-3.97, 3.17, 36.62], [-2.38, 1.34, 35.8], [-1.58, 3.64, 34.97], [-3.96, 3.22, 34.14], [-2.38, 1.39, 33.37], [-1.55, 3.69, 32.48], [-3.92, 3.26, 31.63], [-2.37, 1.4, 31.1]], "largest_force_eV_per_A": 0.054}, "run_times": ["structure search with the learned potential PET-MAD and D3 (148 atoms): 201 s on 16 vCPUs (Intel Xeon).", "r²SCAN+rVV10 potentials and edges of a bulk crystal in our DFT code (3 atoms): 9 s on 16 vCPUs (AMD EPYC).", "HSE06 band edges of a bulk crystal in our DFT code (3 atoms): 17 s on 16 vCPUs (AMD EPYC).", "r²SCAN+rVV10 relaxation of a slab in our DFT code, 9 runs (64 to 148 atoms): 39 to 3,074 s each on 16 vCPUs (Intel Xeon).", "r²SCAN+rVV10 single point of a slab in our DFT code, 3 runs (148 atoms): 396 to 653 s each on 60 vCPUs (Intel Xeon).", "r²SCAN+rVV10 single point of a slab in our DFT code, 4 runs (64 to 84 atoms): 112 to 299 s each on 16 vCPUs (Intel Xeon)."]}